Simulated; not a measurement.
{"formula": "Ti3NbB4", "space_group": "Pm", "property": "plasma frequency and Fermi velocity", "method": {"name": "r²SCAN", "program": "The DFT code and BoltzTraP2 26.3.1", "known_error": "In our tests on 28 metals, its plasma frequencies missed the measured ones by 13% in the median and were mostly too high, most of all in the magnets Fe and FeSn, at 1.7 and 2.6 times the measured."}, "notes": ["BoltzTraP2 interpolated the bands from 621 irreducible k-points. The sums over the Fermi surface are at 300 K, without spin–orbit coupling. The plasma frequency is Drude's, unscreened. All electrons are taken to have one mean free path λ, which isn't calculated. Correlations that make electrons heavier are left out."], "structure": {"cell": {"a": 4.606, "b": 3.066, "c": 6.127, "beta": 90.08}, "sites": [["Ti", "1a", 0, 0, 0], ["Ti", "1a", 0.2553, 0, 0.4985], ["Ti", "1b", 0.502, 0.5, 0.1455], ["Nb", "1b", 0.7549, 0.5, 0.6454], ["B", "1a", 0.4716, 0, 0.8552], ["B", "1a", 0.7792, 0, 0.3483], ["B", "1b", 0.2751, 0.5, 0.7946], ["B", "1b", 0.9784, 0.5, 0.2904]], "relaxed_in": "r²SCAN", "starting_structure": "a guess, made by putting other elements into another crystal's structure, and relaxing or resizing it with learned potentials"}, "values": {"plasma_frequency_eV": 4.26, "rms_fermi_velocity_1e5_m_per_s": 4.22, "resistivity_times_mean_free_path_1e-16_ohm_m2": 11.8, "lowest_plasma_frequency_eV": 3.06, "highest_plasma_frequency_eV": 5.79, "resistivity_times_mean_free_path_along_best_axis_1e-16_ohm_m2": 6.41, "resistivity_times_mean_free_path_along_worst_axis_1e-16_ohm_m2": 22.3}, "ground_state": {"method": "r²SCAN", "program": "dft", "energy_above_hull_meV_per_atom": 1, "magnetic_order": "none"}, "notes_on_the_results": {"notes": ["The plasma frequency is 5.79 eV along b, 3.39 along a and 3.06 along c, with a root mean square of 4.26. On their own k-mesh, these sums have 0.42 states per eV and atom at the Fermi level.", "The resistivity times λ is 6.41 × 10⁻¹⁶ Ω m² along b, 18.8 along a and 22.3 along c, with a harmonic mean of 11.8."]}, "run_times": {"this_property": ["r²SCAN single point with band energies, 3 runs (8 atoms, 500 k-points): from 11 s (bands at 231 k-points) to 15 s (bands at 320 k-points) on 16 vCPUs, summing to 40 s.", "BoltzTraP2, band interpolation and Boltzmann transport, 2 runs (8 atoms, 4 bands): 4 s (231 irreducible k-points) and 4 s (621 irreducible k-points) on 4 vCPUs (AMD EPYC).", "Together these used 11 vCPU-minutes."]}}